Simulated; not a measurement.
{"film": "amorphous In–Ga oxide (In:Ga = 3:1)", "defect": "one Cl in place of an O", "series": "Cl atoms in place of O in amorphous In–Ga oxide (In:Ga = 3:1), from site to site", "method": "Plane-wave PAW DFT in our DFT code, at the one k-point (¼, ¼, ¼) and at the film's own fixed lattice. r²SCAN found the structures, with the middle of a smooth cutoff at 330 eV in the searches and then at 540 eV. HSE06, DD-PBE0 and HISS are single points at those structures, at 510 eV. DD-PBE0 has 1/ε∞ = 0.255 of exact exchange, by the film's calculated ε∞, and HISS is a double range-separated hybrid. An even number of electrons was relaxed without spin, and then tested for a lower magnetic state in r²SCAN, but not in the hybrids. \"HSE06, relaxed\" is no single point, but has each structure converged again in HSE06. At each charge DFT relaxed starting structures about the site. Where a first round of those gave a form of the wanted sort, with an even number of electrons, a learned potential proposed more. The lowest form of that sort was taken, which needn't be the lowest in the cell. Where hops were searched, it then settled, step by step, into any lower minimum that it reaches with its charge kept, either over less than 0.2 eV or, if that minimum is no hop away, by a way no higher than its lowest hop. The film wasn't annealed about it. At +1 it's the ion Cl⁻ at the chosen O's site, or within 2.5 Å of it. At −1, r²SCAN searched for a form that traps two further electrons on metals, of which one lies within 4.2 Å of that site or of the ion. Where there is none, or the level (+1/−1) lies over the conduction edge, it's a shallow donor as far as this search shows, and any such trap is at most metastable. Its starts had the ion at or beside its site, so that form and level are for an ion that has had no time to diffuse away. Parting into a neutral vacancy and a distant ion is often lower, and is estimated apart, where both were calculated. That adds the vacancy's formation energy to that of the added ion that is its cell's lowest in r²SCAN, with no interaction or barrier. Charge 0 wasn't searched, since all three traps of one electron that we tested gave it to the band in a larger cell. A hop moves the defect by over 1.5 Å, or changes which anions are bonded to each other. It keeps its charge all the way, and in r²SCAN has a barrier back of at least 0.15 eV. Ways on which the charge leaves for a band weren't aimed at, and don't count. A move of under 2.5 Å counts only if the ion both loses a metal and gains one. Changing places with an O was hardly searched. A hop may only cross the void that it's in, and leaving that can take several times as much, so the lowest doesn't show how mobile it is. Its hops were aimed at places between the film's atoms. Most leave its own site vacant, though an O may move in. Those by way of a second vacancy, which may be far lower, weren't searched. A hop's barrier is r²SCAN's highest saddle over the start, with no zero-point energy or correction for images. Where it has several, those within 0.1 eV of that one were tested too, and some lower ones, as where its prefactor is large. Its rate adds the waiting time over any of them that lengthens the wait by a quarter or more in some method. An untested one may still be the slowest. A rate is along that one way, and counts no time in any minimum but the start. A hop's end may fall further. A single hop may be undone, so these aren't the activation energies of diffusion. Climbing-image nudged elastic bands (NEBs) ran towards the likeliest neighbouring minima. A saddle was sought at each hump, and any that converged was relaxed down both sides, until saddles, or NEBs with no hump, joined the two ends, or a few rounds had run. The lowest hops found are given, with each sort of end in turn. Rates are from harmonic transition-state theory with quantum modes and no thermal expansion, times Skodje and Truhlar's tunnelling factor for a parabolic barrier. A prefactor is one saddle's rate divided by exp(−barrier/kT), so it includes the zero-point energy, which the barrier leaves out. Every method's rate has r²SCAN's prefactor, in which any other mode within 15 cm⁻¹ of zero counts as 15. The modes are the whole cell's, at the lower cutoff. Structures and charges are r²SCAN's. A way that was still unjoined after a few rounds of NEBs was dropped, unless those put it under every joined hop, in which case more were run. In, Ga and Zn count as bonded to O, F or N within 2.65, 2.35 and 2.5 Å, and to Cl within 0.35 more. Two anions are bonded within 2.1 Å, or 2.3 with Cl. A metal's count of O leaves out an added O₂. Its bond to O is broken or made if it passes that length by 0.15 Å on both sides.", "film's_making": "The film is modelled by 8 cubic, periodic and stoichiometric cells of 180 atoms, with no surface and no hydrogen of their own. A learned potential cooled each from a melt, at 10 K/ps from 1,900 to 700 K, at no pressure. r²SCAN relaxed the cells to zero pressure, though a cube keeps a shear stress of about 1 GPa, and aged them: it put a vacancy (neutral, and +2) or a proton at each O, or a hydride beside each metal atom, relaxed, undid that and relaxed again, and kept any form that was over 0.04 eV lower with no O–O or metal–metal bond. A wider search can still find lower ones. A sputtered or ALD film isn't made so, and its structure may differ.", "known_errors": "At 14 sites of seven such defects in two compositions, r²SCAN's search was repeated with about twice the starts and paths. Two, of F and Cl in an O's place, found lower starts and hadn't ended. Of the others' 14 lowest barriers, eight stayed within 0.05 eV, and six fell, by 3 to 23%, so a lower hop is often missed. Converged again in cells four times as large, in r²SCAN at the lower cutoff, 13 barriers moved by 0.06 eV (root mean square; 4% of their mean), and one of them by about 20%. Another, which moves 26 atoms, didn't converge there. At the same structures, 94 r²SCAN barriers, none of them O₂'s, differed in VASP by 0.05 eV (root mean square; 4% of their mean), and the oxide ion's by 9%. Against the RPA at the same structures, 131 barriers of F, Cl, N₂ and the oxide ion differed by 8% in r²SCAN, 4% in HSE06, 5% in DD-PBE0 and 14% in HISS (root mean squares, over their mean of 1.3 eV). These defects' prefactors weren't tested, and nor was the harmonic approximation.", "lab_check": "We know of no measured barrier or rate that is surely this defect's, so these values are unchecked.", "cell": {"atoms": "In54 Ga18 O108", "side_Å": 13.21, "film's_density_g/cm³": 6.51}, "site": "cell 5, site 89 (In4), an O that was chosen at random, apart from its cell's others", "charges": [{"charge": "+1", "start": {"it_is": "a chloride ion", "its_anions": [{"atom": "Cl", "its_metals_(and_how_many_O_each_has)": "In at 2.52 Å (5 O), In at 2.55 Å (5 O), In at 2.78 Å (5 O)", "Bader_charge_e": -0.66}]}, "search": "72 relaxations at neighbouring places, 52 NEBs and 35 saddles, some of which may be the same", "hops": [{"hop": "Cl moves to another place", "its_move_Å": 2.8, "its_metals": {"kept": "none", "lost": "In3", "gained": "In3"}, "from_its_site_at_the_start_and_the_end_Å": [0.5, 2.6], "an_O_ends_within_1_Å_of_where_it_was": false, "saddles_on_the_way": 2, "film's_change": {"furthest_move": "Cl by 2.80 Å", "move_over_0.5_Å": "1 Cl, 8 O, 1 Ga and 3 In", "bonds_broken": "8 In–O and 1 Ga–O", "bonds_made": "9 In–O and 1 Ga–O"}, "saddle": {"its_unstable_mode_moves_most": "Cl", "its_anions": [{"atom": "Cl", "its_metals_(and_how_many_O_each_has)": "In at 2.54 Å (5 O), In at 2.63 Å (5 O), In at 2.83 Å (5 O), In at 2.90 Å (6 O)", "Bader_charge_e": -0.69}], "atoms_within_3.5_Å_of_the_moving_Cl_xyz": "Cl 0.00 0.00 0.00; In -0.52 0.56 2.42; In -1.18 2.07 -1.11; O 1.62 0.14 2.09; O 1.26 -1.98 -1.24; O -1.68 0.39 -2.20; In -0.09 -1.09 -2.61; O -1.96 1.85 1.00; In 2.54 -1.32 0.49; O 0.22 3.22 0.00; In 1.92 2.29 1.28; O -1.86 -2.61 -0.64; In 0.05 -3.31 -0.07; O -2.34 -0.55 2.52", "imaginary_wavenumber_cm⁻¹": 86}, "end": {"it_is": "a chloride ion", "its_anions": [{"atom": "Cl", "its_metals_(and_how_many_O_each_has)": "In at 2.44 Å (5 O), In at 2.66 Å (5 O), In at 2.71 Å (5 O)", "Bader_charge_e": -0.66}]}, "end_over_the_start_eV": {"r²SCAN": 1.03, "HSE06": 0.88, "DD-PBE0": 0.89, "HISS": 0.83, "HSE06, relaxed": 0.9}, "barrier_eV": {"r²SCAN": 1.6, "HSE06": 1.48, "DD-PBE0": 1.49, "HISS": 1.47, "HSE06, relaxed": 1.49}, "barrier's_range_across_methods": {"eV": 0.14, "percent_of_their_mean": 9}, "zero-point_change_eV": 0.03, "rates": {"100 °C": {"prefactor_THz": 0.45, "log10_of_the_rate_per_second": {"r²SCAN": -10.0, "HSE06": -8.3, "DD-PBE0": -8.4, "HISS": -8.2, "HSE06, relaxed": -8.5}, "range_in_decades": 1.8}, "250 °C": {"prefactor_THz": 0.53, "log10_of_the_rate_per_second": {"r²SCAN": -3.7, "HSE06": -2.5, "DD-PBE0": -2.6, "HISS": -2.4, "HSE06, relaxed": -2.7}, "range_in_decades": 1.3}, "400 °C": {"prefactor_THz": 0.57, "log10_of_the_rate_per_second": {"r²SCAN": -0.3, "HSE06": 0.7, "DD-PBE0": 0.6, "HISS": 0.8, "HSE06, relaxed": 0.6}, "range_in_decades": 1.0}}, "notes": ["Much of the cell rearranges on the way, so its barrier and prefactor may depend strongly on the cell's size."]}], "barriers_of_the_other_hops_that_were_found,_in_r²SCAN_at_the_lower_cutoff_eV": [1.75, 2.22, 3.0, 3.95], "notes": ["While its hops were searched, it settled 0.71 eV under the first search's lowest form, in r²SCAN, and they start from there.", "r²SCAN's search also met a minimum 0.82 eV under the start, with the defect 3.6 Å away and 20 of the atoms moved by over 0.5 Å. That may be a gain of the film's own."]}], "note_on_the_runs": "A run of rough relaxations has up to four, with the time of all and the steps of the longest.", "run_times": ["rough r²SCAN relaxations of a search, in our DFT code, 20 runs (180 atoms): 327 to 2,908 s each on 4 vCPUs (AMD EPYC, Intel Xeon).", "rough r²SCAN bands, with their saddles and descents, in our DFT code, 52 runs (180 atoms): 251 to 10,383 s each on 4 vCPUs (AMD EPYC, Intel Xeon).", "r²SCAN saddle search and single point, in our DFT code (180 atoms): 266 s on 8 vCPUs (AMD EPYC).", "single points in HSE06, DD-PBE0, HISS, with the search for lower states, in our DFT code, 2 runs (180 atoms): 40 to 56 s each on one H100.", "HSE06 saddle search and single point, in our DFT code (180 atoms): 49 s on one H100.", "r²SCAN relaxation and single point, in our DFT code (180 atoms): 213 s on 8 vCPUs (AMD EPYC).", "HSE06 relaxation and single point, in our DFT code (180 atoms): 31 s on one H100.", "the whole cell's rough r²SCAN force constants, by finite differences, in our DFT code, 2 runs (180 atoms): 235 to 254 s each on one H100."]}